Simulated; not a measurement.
{"formula": "Sc4In3", "space_group": "R-3", "property": "altermagnetism and spin splitting", "method": {"name": "r²SCAN", "program": "dft", "known_error": "Its classing of a given order agreed with a second analysis for all 137 antiferromagnets in our tests, so it is as sure as the calculated order and structure."}, "notes": ["The remaining notes are on the crystal's structure and ground state.", "r²SCAN can give a metal moments that are too large, or that the real one lacks, and can choose the wrong order."], "values": {"is_altermagnet": false, "largest_spin_moment_within_a_sphere_μB": 0.7}, "structure": {"cell": {"a": 13.334, "c": 6.195}, "sites": [["Sc", "3a", 0, 0, 0], ["Sc", "3b", 0, 0, 0.5], ["Sc", "18f", 0.0516, 0.2479, 0.1796], ["In", "18f", 0.0485, 0.2275, 0.6951]], "relaxed_in": "r²SCAN", "starting_structure": "a guess, made by putting other elements into a known structure and scaling its cell"}, "ground_state": {"method": "r²SCAN", "program": "dft", "energy_above_hull_meV_per_atom": 34, "magnetic_order": "antiferromagnetic"}, "notes_on_the_results": {"notes": ["In the calculated order, spins are opposed in all of the Sc1–Sc1 pairs at 6.19 Å and in all at 7.97 Å. An element's sites are numbered as they come in the structure. The real crystal's pattern can be another.", "It isn't an altermagnet, since a translation takes one spin's atoms to the other's, which makes the two spins' bands the same at every k-point. None of the orders that were searched is one."]}}